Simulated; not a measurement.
{"series": "Diffusion of Re along grain boundaries of Mo (bcc)", "what_changes": "the boundary", "about": "These values are gathered from the members' own records, and the series may have further members that aren't given here. A pair of members is compared in the methods that have both. The methods disagree on it if two put it in opposite orders, each by more than any stated margin, and it's otherwise too close to tell if one is within that margin. Signs are counted likewise. A percentage is null where the mean size is within the margin. Agreement between methods doesn't show that they're right.", "quantities": [{"quantity": "activation energy in the easiest direction, in eV", "methods_and_checks": ["r²SCAN forms and saddles in the DFT code, from a learned potential's search, with the other methods as single points on those structures, scaled to their own lattices. They're at 0 K, with one defect in a small periodic cell. Each activation energy counts from the lowest state in its own cell, so a boundary that binds the mover can have a higher one than the crystal and still carry more. H, B, C, N and O were made to travel only as interstitials. This sort missed its lab check, of activation energies in metals. Differences between guests in one metal were off by 0.41 eV, or 148% of their measured size. Differences between metals' self-diffusion were off by 0.50 eV, or 54% of their measured size. Most guests' measurements are of the triple product, which includes segregation, and were compared with the route's top over the guest in the perfect crystal. The median of three of our higher-energy boundaries stood for a polycrystal. Each was taken in its easiest direction, though a real polycrystal needs the harder ones too."], "members": [{"member": "Σ3 (112)[1-10] symmetric tilt boundary", "r²SCAN": 4.08, "PBEsol": 3.95, "RPBE": 3.68}, {"member": "Σ3 (110) twist boundary", "r²SCAN": 3.84, "PBEsol": 3.7, "RPBE": 3.45}, {"member": "Σ5 (310)[001] symmetric tilt boundary", "r²SCAN": 2.75, "PBEsol": 2.6, "RPBE": 2.48}, {"member": "Σ13 (431)[-111] symmetric tilt boundary", "r²SCAN": 3.04, "PBEsol": 2.94, "RPBE": 2.79}, {"member": "Σ11 (332)[1-10] symmetric tilt boundary", "r²SCAN": 3.13, "PBEsol": 3.13, "RPBE": 2.92}, {"member": "Σ13 (510)[001] symmetric tilt boundary", "r²SCAN": 2.64, "PBEsol": 2.57, "RPBE": 2.39}, {"member": "Σ7 (321)[-111] symmetric tilt boundary", "r²SCAN": 2.29, "PBEsol": 2.28, "RPBE": 2.11}, {"member": "Σ3 (111)[1-10] symmetric tilt boundary", "r²SCAN": 2.37, "PBEsol": 2.2, "RPBE": 2.13}, {"member": "Σ11 (113)[1-10] symmetric tilt boundary", "r²SCAN": 2.1, "PBEsol": 2.09, "RPBE": 2.0}, {"member": "Σ17 (530)[001] symmetric tilt boundary", "note": "For Re as an interstitial, or on a site beside an interstitial Mo atom, at the boundary: its highest hop along [001] moves 4 atoms at once, by 7.3 Å in all, in a cell only 9.5 Å wide, so its barrier may depend on that width.", "r²SCAN": 2.63, "PBEsol": 2.62, "RPBE": 2.43}, {"member": "Σ9 (114)[1-10] symmetric tilt boundary", "r²SCAN": 2.58, "PBEsol": 2.55, "RPBE": 2.42}, {"member": "Σ19 (116)[1-10] symmetric tilt boundary", "r²SCAN": 1.46, "PBEsol": 1.43, "RPBE": 1.38}, {"member": "Σ5 (210)[001] symmetric tilt boundary", "note": "For Re in place of Mo, with one Mo vacancy, at the boundary: in this narrow cell it can travel through its periodic image, by a closed row of displaced atoms or by leaving a part of itself behind, which is no lone defect's route. Such forms, and the hops whose proposed paths do so, were set aside. ", "r²SCAN": 2.43, "PBEsol": 2.47, "RPBE": 2.27}, {"member": "Σ9 (221)[1-10] symmetric tilt boundary", "r²SCAN": 1.96, "PBEsol": 1.92, "RPBE": 1.79}, {"member": "Σ5 (001) twist boundary", "r²SCAN": 2.63, "PBEsol": 2.77, "RPBE": 2.55}], "agreement": {"margin": 0.05, "all methods": {"on_each_member's_sign": {"agree": 15, "disagree": 0}, "on_each_pair's_order": {"agree": 94, "disagree": 2, "too_close_to_tell": 9}}, "PBEsol against r²SCAN": {"on_each_member's_sign": {"agree": 15, "disagree": 0}, "on_each_pair's_order": {"agree": 94, "disagree": 2, "too_close_to_tell": 9}, "mean_difference": -0.0473, "mean_absolute_difference_as_percent_of_the_mean_size": 2.7, "mean_absolute_difference_in_changes_between_members_as_percent_of_their_mean_size": 12.4}, "RPBE against r²SCAN": {"on_each_member's_sign": {"agree": 15, "disagree": 0}, "on_each_pair's_order": {"agree": 96, "disagree": 1, "too_close_to_tell": 8}, "mean_difference": -0.209, "mean_absolute_difference_as_percent_of_the_mean_size": 7.9, "mean_absolute_difference_in_changes_between_members_as_percent_of_their_mean_size": 14.6}}}, {"quantity": "segregation energy of the lowest state, in eV (negative where it's bound)", "methods_and_checks": ["r²SCAN forms and saddles in the DFT code, from a learned potential's search, with the other methods as single points on those structures, scaled to their own lattices. They're at 0 K, with one defect in a small periodic cell. Each activation energy counts from the lowest state in its own cell, so a boundary that binds the mover can have a higher one than the crystal and still carry more. H, B, C, N and O were made to travel only as interstitials. This sort missed its lab check, of activation energies in metals. Differences between guests in one metal were off by 0.41 eV, or 148% of their measured size. Differences between metals' self-diffusion were off by 0.50 eV, or 54% of their measured size. Most guests' measurements are of the triple product, which includes segregation, and were compared with the route's top over the guest in the perfect crystal. The median of three of our higher-energy boundaries stood for a polycrystal. Each was taken in its easiest direction, though a real polycrystal needs the harder ones too."], "members": [{"member": "Σ3 (112)[1-10] symmetric tilt boundary", "r²SCAN": -0.15, "PBEsol": -0.15, "RPBE": -0.15}, {"member": "Σ3 (110) twist boundary", "r²SCAN": -0.15, "PBEsol": -0.15, "RPBE": -0.15}, {"member": "Σ5 (310)[001] symmetric tilt boundary", "r²SCAN": -0.16, "PBEsol": -0.16, "RPBE": -0.17}, {"member": "Σ13 (431)[-111] symmetric tilt boundary", "r²SCAN": -0.36, "PBEsol": -0.34, "RPBE": -0.34}, {"member": "Σ11 (332)[1-10] symmetric tilt boundary", "r²SCAN": -0.51, "PBEsol": -0.49, "RPBE": -0.48}, {"member": "Σ13 (510)[001] symmetric tilt boundary", "r²SCAN": -0.28, "PBEsol": -0.26, "RPBE": -0.27}, {"member": "Σ7 (321)[-111] symmetric tilt boundary", "r²SCAN": -0.35, "PBEsol": -0.34, "RPBE": -0.34}, {"member": "Σ3 (111)[1-10] symmetric tilt boundary", "r²SCAN": -0.47, "PBEsol": -0.45, "RPBE": -0.46}, {"member": "Σ11 (113)[1-10] symmetric tilt boundary", "r²SCAN": -0.47, "PBEsol": -0.43, "RPBE": -0.45}, {"member": "Σ17 (530)[001] symmetric tilt boundary", "note": "For Re as an interstitial, or on a site beside an interstitial Mo atom, at the boundary: its highest hop along [001] moves 4 atoms at once, by 7.3 Å in all, in a cell only 9.5 Å wide, so its barrier may depend on that width.", "r²SCAN": -0.31, "PBEsol": -0.31, "RPBE": -0.31}, {"member": "Σ9 (114)[1-10] symmetric tilt boundary", "r²SCAN": -0.56, "PBEsol": -0.53, "RPBE": -0.53}, {"member": "Σ19 (116)[1-10] symmetric tilt boundary", "r²SCAN": -0.51, "PBEsol": -0.48, "RPBE": -0.48}, {"member": "Σ5 (210)[001] symmetric tilt boundary", "note": "For Re in place of Mo, with one Mo vacancy, at the boundary: in this narrow cell it can travel through its periodic image, by a closed row of displaced atoms or by leaving a part of itself behind, which is no lone defect's route. Such forms, and the hops whose proposed paths do so, were set aside. ", "r²SCAN": -0.3, "PBEsol": -0.31, "RPBE": -0.3}, {"member": "Σ9 (221)[1-10] symmetric tilt boundary", "r²SCAN": -0.51, "PBEsol": -0.48, "RPBE": -0.49}, {"member": "Σ5 (001) twist boundary", "r²SCAN": -0.41, "PBEsol": -0.44, "RPBE": -0.42}], "agreement": {"margin": 0.05, "all methods": {"on_each_member's_sign": {"agree": 15, "disagree": 0}, "on_each_pair's_order": {"agree": 75, "disagree": 0, "too_close_to_tell": 30}}, "PBEsol against r²SCAN": {"on_each_member's_sign": {"agree": 15, "disagree": 0}, "on_each_pair's_order": {"agree": 75, "disagree": 0, "too_close_to_tell": 30}, "mean_difference": 0.012, "mean_absolute_difference_as_percent_of_the_mean_size": 4.7, "mean_absolute_difference_in_changes_between_members_as_percent_of_their_mean_size": 12.9}, "RPBE against r²SCAN": {"on_each_member's_sign": {"agree": 15, "disagree": 0}, "on_each_pair's_order": {"agree": 78, "disagree": 0, "too_close_to_tell": 27}, "mean_difference": 0.0107, "mean_absolute_difference_as_percent_of_the_mean_size": 3.6, "mean_absolute_difference_in_changes_between_members_as_percent_of_their_mean_size": 9.9}}}, {"quantity": "activation energy in the easiest direction less the perfect crystal's, in eV", "methods_and_checks": ["r²SCAN forms and saddles in the DFT code, from a learned potential's search, with the other methods as single points on those structures, scaled to their own lattices. They're at 0 K, with one defect in a small periodic cell. Each activation energy counts from the lowest state in its own cell, so a boundary that binds the mover can have a higher one than the crystal and still carry more. H, B, C, N and O were made to travel only as interstitials. This sort missed its lab check, of activation energies in metals. Differences between guests in one metal were off by 0.41 eV, or 148% of their measured size. Differences between metals' self-diffusion were off by 0.50 eV, or 54% of their measured size. Most guests' measurements are of the triple product, which includes segregation, and were compared with the route's top over the guest in the perfect crystal. The median of three of our higher-energy boundaries stood for a polycrystal. Each was taken in its easiest direction, though a real polycrystal needs the harder ones too."], "members": [{"member": "Σ3 (112)[1-10] symmetric tilt boundary", "r²SCAN": -0.49, "PBEsol": -0.36, "RPBE": -0.37}, {"member": "Σ3 (110) twist boundary", "r²SCAN": -0.74, "PBEsol": -0.61, "RPBE": -0.59}, {"member": "Σ5 (310)[001] symmetric tilt boundary", "r²SCAN": -1.83, "PBEsol": -1.72, "RPBE": -1.57}, {"member": "Σ13 (431)[-111] symmetric tilt boundary", "r²SCAN": -1.53, "PBEsol": -1.38, "RPBE": -1.26}, {"member": "Σ11 (332)[1-10] symmetric tilt boundary", "r²SCAN": -1.44, "PBEsol": -1.18, "RPBE": -1.13}, {"member": "Σ13 (510)[001] symmetric tilt boundary", "r²SCAN": -1.93, "PBEsol": -1.74, "RPBE": -1.65}, {"member": "Σ7 (321)[-111] symmetric tilt boundary", "r²SCAN": -2.28, "PBEsol": -2.03, "RPBE": -1.93}, {"member": "Σ3 (111)[1-10] symmetric tilt boundary", "r²SCAN": -2.2, "PBEsol": -2.11, "RPBE": -1.92}, {"member": "Σ11 (113)[1-10] symmetric tilt boundary", "r²SCAN": -2.47, "PBEsol": -2.22, "RPBE": -2.05}, {"member": "Σ17 (530)[001] symmetric tilt boundary", "note": "For Re as an interstitial, or on a site beside an interstitial Mo atom, at the boundary: its highest hop along [001] moves 4 atoms at once, by 7.3 Å in all, in a cell only 9.5 Å wide, so its barrier may depend on that width.", "r²SCAN": -1.94, "PBEsol": -1.69, "RPBE": -1.61}, {"member": "Σ9 (114)[1-10] symmetric tilt boundary", "r²SCAN": -1.99, "PBEsol": -1.77, "RPBE": -1.63}, {"member": "Σ19 (116)[1-10] symmetric tilt boundary", "r²SCAN": -3.11, "PBEsol": -2.88, "RPBE": -2.67}, {"member": "Σ5 (210)[001] symmetric tilt boundary", "note": "For Re in place of Mo, with one Mo vacancy, at the boundary: in this narrow cell it can travel through its periodic image, by a closed row of displaced atoms or by leaving a part of itself behind, which is no lone defect's route. Such forms, and the hops whose proposed paths do so, were set aside. ", "r²SCAN": -2.14, "PBEsol": -1.85, "RPBE": -1.77}, {"member": "Σ9 (221)[1-10] symmetric tilt boundary", "r²SCAN": -2.61, "PBEsol": -2.4, "RPBE": -2.26}, {"member": "Σ5 (001) twist boundary", "r²SCAN": -1.95, "PBEsol": -1.54, "RPBE": -1.5}], "agreement": {"margin": 0.05, "all methods": {"on_each_member's_sign": {"agree": 15, "disagree": 0}, "on_each_pair's_order": {"agree": 94, "disagree": 2, "too_close_to_tell": 9}}, "PBEsol against r²SCAN": {"on_each_member's_sign": {"agree": 15, "disagree": 0}, "on_each_pair's_order": {"agree": 94, "disagree": 2, "too_close_to_tell": 9}, "mean_difference": 0.211, "mean_absolute_difference_as_percent_of_the_mean_size": 11.1, "mean_absolute_difference_in_changes_between_members_as_percent_of_their_mean_size": 12.4}, "RPBE against r²SCAN": {"on_each_member's_sign": {"agree": 15, "disagree": 0}, "on_each_pair's_order": {"agree": 96, "disagree": 1, "too_close_to_tell": 8}, "mean_difference": 0.316, "mean_absolute_difference_as_percent_of_the_mean_size": 16.5, "mean_absolute_difference_in_changes_between_members_as_percent_of_their_mean_size": 14.4}}}, {"quantity": "activation energy of that mover's dilute flux in the easiest direction less the perfect crystal's, in eV (with the segregation energy counted)", "methods_and_checks": ["r²SCAN forms and saddles in the DFT code, from a learned potential's search, with the other methods as single points on those structures, scaled to their own lattices. They're at 0 K, with one defect in a small periodic cell. Each activation energy counts from the lowest state in its own cell, so a boundary that binds the mover can have a higher one than the crystal and still carry more. H, B, C, N and O were made to travel only as interstitials. This sort missed its lab check, of activation energies in metals. Differences between guests in one metal were off by 0.41 eV, or 148% of their measured size. Differences between metals' self-diffusion were off by 0.50 eV, or 54% of their measured size. Most guests' measurements are of the triple product, which includes segregation, and were compared with the route's top over the guest in the perfect crystal. The median of three of our higher-energy boundaries stood for a polycrystal. Each was taken in its easiest direction, though a real polycrystal needs the harder ones too."], "members": [{"member": "Σ3 (112)[1-10] symmetric tilt boundary", "r²SCAN": -0.64, "PBEsol": -0.51, "RPBE": -0.51}, {"member": "Σ3 (110) twist boundary", "r²SCAN": -0.88, "PBEsol": -0.76, "RPBE": -0.74}, {"member": "Σ5 (310)[001] symmetric tilt boundary", "r²SCAN": -1.99, "PBEsol": -1.88, "RPBE": -1.73}, {"member": "Σ13 (431)[-111] symmetric tilt boundary", "r²SCAN": -1.89, "PBEsol": -1.71, "RPBE": -1.6}, {"member": "Σ11 (332)[1-10] symmetric tilt boundary", "r²SCAN": -1.95, "PBEsol": -1.66, "RPBE": -1.6}, {"member": "Σ13 (510)[001] symmetric tilt boundary", "r²SCAN": -2.21, "PBEsol": -2.0, "RPBE": -1.93}, {"member": "Σ7 (321)[-111] symmetric tilt boundary", "r²SCAN": -2.64, "PBEsol": -2.37, "RPBE": -2.27}, {"member": "Σ3 (111)[1-10] symmetric tilt boundary", "r²SCAN": -2.67, "PBEsol": -2.57, "RPBE": -2.37}, {"member": "Σ11 (113)[1-10] symmetric tilt boundary", "r²SCAN": -2.94, "PBEsol": -2.66, "RPBE": -2.49}, {"member": "Σ17 (530)[001] symmetric tilt boundary", "note": "For Re as an interstitial, or on a site beside an interstitial Mo atom, at the boundary: its highest hop along [001] moves 4 atoms at once, by 7.3 Å in all, in a cell only 9.5 Å wide, so its barrier may depend on that width.", "r²SCAN": -2.25, "PBEsol": -2.01, "RPBE": -1.93}, {"member": "Σ9 (114)[1-10] symmetric tilt boundary", "r²SCAN": -2.55, "PBEsol": -2.3, "RPBE": -2.15}, {"member": "Σ19 (116)[1-10] symmetric tilt boundary", "r²SCAN": -3.62, "PBEsol": -3.36, "RPBE": -3.15}, {"member": "Σ5 (210)[001] symmetric tilt boundary", "note": "For Re in place of Mo, with one Mo vacancy, at the boundary: in this narrow cell it can travel through its periodic image, by a closed row of displaced atoms or by leaving a part of itself behind, which is no lone defect's route. Such forms, and the hops whose proposed paths do so, were set aside. ", "r²SCAN": -2.44, "PBEsol": -2.15, "RPBE": -2.07}, {"member": "Σ9 (221)[1-10] symmetric tilt boundary", "r²SCAN": -3.12, "PBEsol": -2.88, "RPBE": -2.74}, {"member": "Σ5 (001) twist boundary", "r²SCAN": -2.36, "PBEsol": -1.98, "RPBE": -1.92}], "agreement": {"margin": 0.05, "all methods": {"on_each_member's_sign": {"agree": 15, "disagree": 0}, "on_each_pair's_order": {"agree": 99, "disagree": 0, "too_close_to_tell": 6}}, "PBEsol against r²SCAN": {"on_each_member's_sign": {"agree": 15, "disagree": 0}, "on_each_pair's_order": {"agree": 99, "disagree": 0, "too_close_to_tell": 6}, "mean_difference": 0.223, "mean_absolute_difference_as_percent_of_the_mean_size": 9.8, "mean_absolute_difference_in_changes_between_members_as_percent_of_their_mean_size": 10.8}, "RPBE against r²SCAN": {"on_each_member's_sign": {"agree": 15, "disagree": 0}, "on_each_pair's_order": {"agree": 99, "disagree": 0, "too_close_to_tell": 6}, "mean_difference": 0.33, "mean_absolute_difference_as_percent_of_the_mean_size": 14.5, "mean_absolute_difference_in_changes_between_members_as_percent_of_their_mean_size": 13.4}}}]}